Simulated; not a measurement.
{"material": "I4/mmm Pr₂O₂Te(103) on Fm-3m Mg₂Ge(111)", "family": "junctions of semiconductors and insulators", "design": {"substrate": "Mg2Ge", "film": "Pr2O2Te", "fit": 1}, "method": "One abrupt interface between two stoichiometric slabs in vacuum, at 0 K, with the film strained to the substrate. Indices are on the axes of each space group's standard setting. Each crystal was relaxed beforehand in r²SCAN+rVV10 in VASP. The learned potential PET-MAD ranked its faces and endings, and with D3 chose the arrangement, and but for magnetic metals and some other magnets set the film's thinning and inner displacements and each slab's far face, which DFT holds as they are. r²SCAN+rVV10 in our DFT code (PAW, 480 eV, dipole correction) relaxed up to 6 Å on each side of the interface, and the same atoms of each slab alone, for up to three pairs of endings. The values are those of the pair with the highest work of separation less the cost of its two cuts, which is the potential's less what the bare slabs gain in DFT. Band edges are those of the unstrained bulk crystals in HSE06, plus any spin–orbit shift from r²SCAN in VASP, lined up by the atoms' potentials in each slab's middle, and followed to the interface along any field there.", "check_against_measurements": {"summary": "The valence offsets were compared with published measurements on 103 pairs, whatever face was measured, and the conduction offsets on 40, many of them derived from measured gaps. They were 0.91 and 0.93 eV off (root mean square). Half of the valence offsets were within 0.38 eV, but 19 missed by over 1 eV, and the worst by 3.9 eV. Sorted afterwards, those with a face that is said to be made neutral by a partly filled plane, or with a warning of a field, did no better than predicting no change, and those with a gap of over 6 eV were about 1.2 eV off. The work and the dipole are unchecked. About a fifth of the library was added after this comparison: most of its magnets, ordered alloys and semimetals, every crystal of over 24 atoms, and those with Pr, Nd or a noble gas.", "properties": {"valence offset": {"bar": "missed, with a mean error in a change of 0.92 eV, against a bar of 0.35 and 1.76 for predicting no change", "least_change_taken_as_resolved": "0.95 eV"}, "conduction offset": {"bar": "missed, with a mean error in a change of 0.70 eV, against a bar of 0.35 and 1.42 for predicting no change", "least_change_taken_as_resolved": "0.95 eV"}}}, "known_limit": "Our DFT code often warns that a k-mesh, which is shifted off Γ, lacks the crystal's symmetry. For 107 bulk crystals with that warning, the HSE06 gaps were within 0.1 eV of VASP's. Its effect on the slabs is untested.", "warnings": ["The 4f electrons of Pr are held in the core, as for a trivalent atom, by pslibrary's PAW files with an added f projector that was set by agreement with VASP.", "In real Pr₂O₂Te, 4f levels can lie inside this gap, which may then be narrower, and neither code has them.", "Nothing tests how far the two crystals would react in time, or whether this interface could be grown. Other faces, endings or oxygen contents can give very different values."], "substrate": {"formula": "Mg2Ge", "space_group": "Fm-3m", "lattice_lengths_A": [6.343, 6.343, 6.343], "face": "(111)", "cells_in_the_ending": 1, "outer_planes_before_relaxing": "Mg, Ge at 0.9 Å, Mg at 1.8 Å", "on_the_relaxed_bare_face": "each element's outermost atom lies at a depth of 0.0 Å for Mg and 0.7 Å for Ge", "hse06_gap_eV": 0.42, "r2scan_rvv10_gap_without_spin_orbit_coupling_eV": 0.39, "spin_orbit_coupling_included": true, "bare_ionisation_energy_eV": 3.32, "bare_electron_affinity_eV": 2.9}, "film": {"formula": "Pr2O2Te", "space_group": "I4/mmm", "lattice_lengths_A": [4.078, 4.078, 12.969], "face": "(103)", "cells_in_the_ending": 1, "outer_planes_before_relaxing": "O, Pr₂Te at 0.7 Å, O at 1.5 Å, O at 3.0 Å", "on_the_relaxed_bare_face": "each element's outermost atom lies at a depth of 0.0 Å for O, 0.8 Å for Pr and 0.8 Å for Te", "note": "The lattice lengths are the unstrained crystal's, and the bare levels the strained film's.", "hse06_gap_eV": 2.25, "r2scan_rvv10_gap_without_spin_orbit_coupling_eV": 2.06, "spin_orbit_coupling_included": true, "bare_ionisation_energy_eV": 4.41, "bare_electron_affinity_eV": 2.17}, "fit": "3 cells of Pr₂O₂Te(103) on 6 of Mg₂Ge(111), with [31-1] along [10-1], in 104.5 Å² and 231 atoms; the film is strained by −0.3% and −3.9% in the plane and +1.8% along its normal", "values": {"valence_offset_eV": -1.44, "conduction_offset_eV": 0.39, "work_of_separation_J_per_m2": 0.95, "shortest_distance_across_A": 1.96, "interface_dipole_eV": -0.34, "alignment": "straddling (type I), with the lower conduction edge in Mg₂Ge and the higher valence edge in Mg₂Ge"}, "standard_errors": {}, "definitions": {"valence_offset_eV": "The film's valence edge less the substrate's.", "conduction_offset_eV": "The film's conduction edge less the substrate's.", "work_of_separation_J_per_m2": "The energy to part the interface into two relaxed slabs, with the film still strained.", "shortest_distance_across_A": "The shortest distance between an atom of the substrate and one of the film.", "interface_dipole_eV": "How far joining raises the film's levels against the substrate's, from where a common vacuum level puts them."}, "search": ["the learned potential PET-MAD, with D3's dispersion, relaxed 32 placings, and has a work of separation of 0.97 J/m² for this one", "Mg₂Ge ends, before relaxing and in one cell of its face, in Mg, Ge at 0.9 Å, Mg at 1.8 Å", "Pr₂O₂Te ends, before relaxing and in one cell of its face, in O, Pr₂Te at 0.7 Å, O at 1.5 Å, O at 3.0 Å", "the potential has no spin, and was given La in place of Pr"], "other_endings": [], "bonding": "shortest distance across 1.96 Å (O–Mg, the film's atom first); contacts within 1.17 times their covalent radii and 0.7 Å of both atoms' shortest: O–Mg 2.9 per nm² at 1.96–2.07 Å, Te–Mg 1.9 per nm² at 2.91–2.93 Å, Pr–Ge 3.8 per nm² at 3.42–3.72 Å, Pr–Mg 1.9 per nm² at 3.42–3.57 Å", "structure": {"cell_A": [[-8.97, 0.0, 0.0], [2.242, -11.652, 0.0], [0.0, 0.0, 60.48]], "symbols": "Mg Ge Mg Mg Ge Mg Mg Ge Mg Mg Ge Mg Mg Ge Mg Mg Ge Mg Mg Ge Mg Mg Ge Mg Mg Ge Mg Mg Ge Mg Mg Ge Mg Mg Ge Mg Mg Ge Mg Mg Ge Mg Mg Ge Mg Mg Ge Mg Mg Ge Mg Mg Ge Mg Mg Ge Mg Mg Ge Mg Mg Ge Mg Mg Ge Mg Mg Ge Mg Mg Ge Mg Mg Ge Mg Mg Ge Mg Mg Ge Mg Mg Ge Mg Mg Ge Mg Mg Ge Mg Mg Ge Mg Mg Ge Mg Mg Ge Mg Mg Ge Mg Mg Ge Mg Mg Ge Mg Mg Ge Mg Mg Ge Mg Mg Ge Mg Mg Ge Mg Mg Ge Mg Mg Ge Mg O Pr Te Pr O O Pr Te Pr O O Pr Te Pr O O Pr Te Pr O O Pr Te Pr O O Pr Te Pr O O Pr Te Pr O O Pr Te Pr O O Pr Te Pr O O Pr Te Pr O O Pr Te Pr O O Pr Te Pr O O Pr Te Pr O O Pr Te Pr O O Pr Te Pr O O Pr Te Pr O O Pr Te Pr O O Pr Te Pr O O Pr Te Pr O O Pr Te Pr O O Pr Te Pr O", "substrate_atoms": 126, "positions_from_the_learned_potential_A": [[-4.49, -5.18, 7.58], [-4.49, -7.77, 8.28], [-2.24, -6.47, 9.28], [-4.48, -7.77, 11.08], [-2.24, -6.47, 12.02], [-4.48, -5.18, 12.92], [-2.24, -6.47, 14.75], [-4.48, -5.18, 15.67], [-4.48, -7.77, 16.58], [-4.48, -5.18, 18.41], [-4.48, -7.77, 19.33], [-2.24, -6.47, 20.24], [-4.48, -7.77, 22.07], [-2.24, -6.47, 22.99], [-4.48, -5.18, 23.91], [-2.24, -6.47, 25.74], [-4.49, -5.18, 26.61], [-4.45, -7.78, 27.59], [-4.44, -5.13, 29.31], [-4.31, -7.8, 30.29], [-2.12, -6.39, 31.22], [-6.73, -1.29, 7.58], [-6.73, -3.88, 8.28], [-4.48, -2.59, 9.28], [-6.73, -3.88, 11.08], [-4.48, -2.59, 12.02], [-6.73, -1.29, 12.92], [-4.48, -2.59, 14.75], [-6.73, -1.29, 15.67], [-6.73, -3.88, 16.58], [-6.73, -1.29, 18.41], [-6.73, -3.88, 19.33], [-4.48, -2.59, 20.24], [-6.73, -3.88, 22.07], [-4.48, -2.59, 22.99], [-6.73, -1.29, 23.91], [-4.48, -2.59, 25.74], [-6.75, -1.29, 26.64], [-6.76, -3.9, 27.57], [-6.68, -1.28, 29.37], [-6.78, -3.9, 30.29], [-4.65, -2.54, 31.38], [-0.0, -5.18, 7.58], [-0.0, -7.77, 8.28], [-6.73, -6.47, 9.28], [0.0, -7.77, 11.08], [-6.73, -6.47, 12.02], [-0.0, -5.18, 12.92], [-6.73, -6.47, 14.75], [0.0, -5.18, 15.67], [-0.0, -7.77, 16.58], [0.0, -5.18, 18.41], [-0.0, -7.77, 19.33], [-6.73, -6.47, 20.24], [-0.0, -7.77, 22.07], [-6.73, -6.47, 22.99], [0.0, -5.18, 23.91], [-6.73, -6.47, 25.74], [-0.01, -5.19, 26.61], [0.05, -7.77, 27.61], [0.04, -5.27, 29.37], [0.14, -7.72, 30.43], [-6.33, -6.42, 31.19], [-2.24, -1.29, 7.58], [-2.24, -3.88, 8.28], [0.0, -2.59, 9.28], [-2.24, -3.88, 11.08], [0.0, -2.59, 12.02], [-2.24, -1.29, 12.92], [-0.0, -2.59, 14.75], [-2.24, -1.29, 15.67], [-2.24, -3.88, 16.58], [-2.24, -1.29, 18.41], [-2.24, -3.88, 19.33], [-0.0, -2.59, 20.24], [-2.24, -3.88, 22.07], [0.0, -2.59, 22.99], [-2.24, -1.29, 23.91], [0.0, -2.59, 25.74], [-2.26, -1.28, 26.63], [-2.23, -3.87, 27.58], [-2.43, -1.27, 29.41], [-2.33, -3.86, 30.29], [-0.11, -2.58, 30.57], [-2.24, -9.06, 7.58], [-4.49, -0.0, 8.28], [0.0, -10.36, 9.28], [-4.48, -0.0, 11.08], [0.0, -10.36, 12.02], [-2.24, -9.06, 12.92], [-0.0, -10.36, 14.75], [-2.24, -9.06, 15.67], [-4.48, -0.0, 16.58], [-2.24, -9.06, 18.41], [-4.48, -0.0, 19.33], [-0.0, -10.36, 20.24], [-4.48, -0.0, 22.07], [0.0, -10.36, 22.99], [-2.24, -9.06, 23.91], [0.0, -10.36, 25.74], [-2.21, -9.06, 26.63], [-2.27, -11.63, 27.57], [-2.17, -9.04, 29.38], [-4.56, -0.0, 30.35], [-0.2, -10.29, 31.27], [-6.73, -9.06, 7.58], [-0.0, -0.0, 8.28], [-4.48, -10.36, 9.28], [-8.97, -0.0, 11.08], [-4.48, -10.36, 12.02], [-6.73, -9.06, 12.92], [-4.48, -10.36, 14.75], [-6.73, -9.06, 15.67], [0.0, 0.0, 16.58], [-6.73, -9.06, 18.41], [0.0, 0.0, 19.33], [-4.48, -10.36, 20.24], [0.0, 0.0, 22.07], [-4.48, -10.36, 22.99], [-6.73, -9.06, 23.91], [-4.48, -10.36, 25.74], [-6.71, -9.07, 26.66], [2.2, -11.65, 27.65], [-6.69, -9.04, 29.45], [2.14, -11.61, 30.44], [-4.5, -10.39, 31.16], [-5.22, -8.49, 52.9], [-3.0, -8.04, 52.16], [0.07, -9.37, 52.16], [-6.48, -6.72, 52.14], [-4.3, -6.28, 51.37], [-2.6, -7.95, 49.88], [-0.36, -7.47, 49.21], [-6.22, -8.77, 49.14], [-3.85, -6.18, 49.01], [-0.9, -9.6, 48.35], [0.09, -7.36, 46.85], [-6.66, -6.85, 46.13], [-3.55, -8.18, 46.07], [-0.43, -9.51, 46.02], [-7.19, -8.99, 45.31], [-6.18, -6.75, 43.83], [-3.97, -6.24, 43.11], [-0.85, -7.57, 43.05], [-6.7, -8.9, 43.0], [-4.49, -8.38, 42.29], [-3.48, -6.14, 40.81], [-0.52, -9.51, 40.09], [-7.12, -6.96, 40.03], [-4.0, -8.29, 39.98], [-1.8, -7.77, 39.27], [-0.04, -9.43, 37.76], [-6.81, -8.96, 37.08], [-4.48, -6.38, 36.94], [-1.37, -7.68, 36.94], [0.86, -7.19, 36.25], [-6.38, -8.84, 34.67], [-4.26, -8.28, 33.86], [-1.85, -5.8, 34.02], [1.14, -7.12, 33.97], [-5.68, -6.55, 33.09], [-6.72, -0.72, 52.9], [-4.5, -0.27, 52.16], [-1.43, -1.6, 52.16], [-5.73, -10.61, 52.14], [-3.55, -10.16, 51.37], [-4.1, -0.18, 49.88], [0.39, -11.36, 49.21], [-7.71, -1.0, 49.14], [-3.11, -10.06, 49.01], [-2.4, -1.83, 48.35], [0.84, -11.25, 46.85], [-5.92, -10.73, 46.13], [-5.04, -0.41, 46.07], [-1.92, -1.74, 46.02], [-8.69, -1.23, 45.31], [-5.43, -10.64, 43.83], [-3.22, -10.12, 43.11], [-0.1, -11.45, 43.05], [-8.2, -1.13, 43.0], [-5.99, -0.62, 42.29], [-2.73, -10.03, 40.81], [-2.01, -1.74, 40.09], [-6.37, -10.84, 40.03], [-5.5, -0.52, 39.98], [-3.29, -0.01, 39.27], [-1.52, -1.65, 37.78], [-8.28, -1.18, 37.09], [-3.69, -10.25, 36.92], [-0.56, -11.55, 36.92], [1.68, -11.08, 36.22], [-7.73, -1.09, 34.67], [-5.5, -0.53, 34.03], [-0.99, -9.69, 34.01], [-6.84, -11.01, 33.89], [-4.59, -10.44, 33.13], [-5.97, -4.61, 52.9], [-3.75, -4.15, 52.16], [-0.68, -5.49, 52.16], [-7.23, -2.84, 52.14], [-5.05, -2.39, 51.37], [-3.35, -4.06, 49.88], [-1.1, -3.59, 49.21], [-6.97, -4.88, 49.14], [-4.6, -2.3, 49.01], [-1.65, -5.72, 48.35], [-0.65, -3.48, 46.85], [-7.41, -2.96, 46.13], [-4.3, -4.29, 46.07], [-1.18, -5.62, 46.02], [-7.94, -5.11, 45.31], [-6.93, -2.87, 43.83], [-4.71, -2.35, 43.11], [-1.6, -3.68, 43.05], [-7.45, -5.01, 43.0], [-5.24, -4.5, 42.29], [-4.23, -2.26, 40.81], [-1.27, -5.63, 40.09], [-7.87, -3.07, 40.03], [-4.75, -4.4, 39.98], [-2.54, -3.89, 39.27], [-0.82, -5.53, 37.75], [-7.58, -5.06, 37.12], [-5.19, -2.49, 36.95], [-2.08, -3.75, 36.92], [0.15, -3.29, 36.19], [-7.14, -4.93, 34.74], [-4.92, -4.53, 34.11], [-2.41, -1.88, 33.99], [-8.32, -3.17, 33.91], [-5.73, -2.65, 33.15]], "relaxed_positions_A": [[-4.49, -5.18, 7.58], [-4.49, -7.77, 8.28], [-2.24, -6.47, 9.28], [-4.48, -7.77, 11.08], [-2.24, -6.47, 12.02], [-4.48, -5.18, 12.92], [-2.24, -6.47, 14.75], [-4.48, -5.18, 15.67], [-4.48, -7.77, 16.58], [-4.48, -5.18, 18.41], [-4.48, -7.77, 19.33], [-2.24, -6.47, 20.24], [-4.48, -7.77, 22.07], [-2.24, -6.47, 22.99], [-4.48, -5.18, 23.91], [-2.24, -6.47, 25.74], [-4.49, -5.19, 26.64], [-4.44, -7.78, 27.6], [-4.43, -5.12, 29.34], [-4.29, -7.8, 30.35], [-2.11, -6.38, 31.24], [-6.73, -1.29, 7.58], [-6.73, -3.88, 8.28], [-4.48, -2.59, 9.28], [-6.73, -3.88, 11.08], [-4.48, -2.59, 12.02], [-6.73, -1.29, 12.92], [-4.48, -2.59, 14.75], [-6.73, -1.29, 15.67], [-6.73, -3.88, 16.58], [-6.73, -1.29, 18.41], [-6.73, -3.88, 19.33], [-4.48, -2.59, 20.24], [-6.73, -3.88, 22.07], [-4.48, -2.59, 22.99], [-6.73, -1.29, 23.91], [-4.48, -2.59, 25.74], [-6.76, -1.29, 26.66], [-6.76, -3.9, 27.56], [-6.69, -1.29, 29.38], [-6.82, -3.89, 30.31], [-4.7, -2.55, 31.37], [-0.0, -5.18, 7.58], [-0.0, -7.77, 8.28], [-6.73, -6.47, 9.28], [0.0, -7.77, 11.08], [-6.73, -6.47, 12.02], [0.0, -5.18, 12.92], [-6.73, -6.47, 14.75], [0.0, -5.18, 15.67], [0.0, -7.77, 16.58], [0.0, -5.18, 18.41], [0.0, -7.77, 19.33], [-6.73, -6.47, 20.24], [0.0, -7.77, 22.07], [-6.73, -6.47, 22.99], [0.0, -5.18, 23.91], [-6.73, -6.47, 25.74], [-0.02, -5.19, 26.63], [0.06, -7.77, 27.61], [0.02, -5.27, 29.38], [0.16, -7.71, 30.51], [-6.35, -6.4, 31.15], [-2.24, -1.29, 7.58], [-2.24, -3.88, 8.28], [0.0, -2.59, 9.28], [-2.24, -3.88, 11.08], [0.0, -2.59, 12.02], [-2.24, -1.29, 12.92], [0.0, -2.59, 14.75], [-2.24, -1.29, 15.67], [-2.24, -3.88, 16.58], [-2.24, -1.29, 18.41], [-2.24, -3.88, 19.33], [0.0, -2.59, 20.24], [-2.24, -3.88, 22.07], [0.0, -2.59, 22.99], [-2.24, -1.29, 23.91], [0.0, -2.59, 25.74], [-2.26, -1.28, 26.66], [-2.23, -3.87, 27.59], [-2.44, -1.27, 29.42], [-2.35, -3.85, 30.35], [-0.12, -2.57, 30.6], [-2.24, -9.06, 7.58], [-4.49, -0.0, 8.28], [0.0, -10.36, 9.28], [-4.48, -0.0, 11.08], [0.0, -10.36, 12.02], [-2.24, -9.06, 12.92], [0.0, -10.36, 14.75], [-2.24, -9.06, 15.67], [-4.48, 0.0, 16.58], [-2.24, -9.06, 18.41], [-4.48, 0.0, 19.33], [0.0, -10.36, 20.24], [-4.48, 0.0, 22.07], [0.0, -10.36, 22.99], [-2.24, -9.06, 23.91], [0.0, -10.36, 25.74], [-2.2, -9.06, 26.66], [-2.28, -11.64, 27.57], [-2.16, -9.04, 29.41], [-4.56, -0.01, 30.4], [-0.21, -10.29, 31.29], [-6.73, -9.06, 7.58], [-0.0, -0.0, 8.28], [-4.48, -10.36, 9.28], [-8.97, -0.0, 11.08], [-4.48, -10.36, 12.02], [-6.73, -9.06, 12.92], [-4.48, -10.36, 14.75], [-6.73, -9.06, 15.67], [0.0, 0.0, 16.58], [-6.73, -9.06, 18.41], [0.0, 0.0, 19.33], [-4.48, -10.36, 20.24], [0.0, 0.0, 22.07], [-4.48, -10.36, 22.99], [-6.73, -9.06, 23.91], [-4.48, -10.36, 25.74], [-6.7, -9.07, 26.69], [2.19, -11.65, 27.65], [-6.7, -9.03, 29.47], [2.11, -11.61, 30.49], [-4.5, -10.39, 31.13], [-5.24, -8.47, 52.85], [-3.02, -8.01, 52.11], [0.05, -9.35, 52.11], [-6.49, -6.7, 52.09], [-4.32, -6.25, 51.32], [-2.62, -7.92, 49.83], [-0.37, -7.45, 49.17], [-6.23, -8.74, 49.1], [-3.87, -6.16, 48.96], [-0.92, -9.57, 48.3], [0.08, -7.34, 46.8], [-6.68, -6.82, 46.09], [-3.56, -8.15, 46.03], [-0.45, -9.48, 45.98], [-7.21, -8.97, 45.26], [-6.19, -6.73, 43.78], [-3.98, -6.21, 43.07], [-0.87, -7.54, 43.01], [-6.72, -8.87, 42.96], [-4.51, -8.36, 42.24], [-3.49, -6.12, 40.76], [-0.54, -9.49, 40.05], [-7.14, -6.93, 39.99], [-4.02, -8.26, 39.94], [-1.81, -7.75, 39.22], [-0.02, -9.39, 37.75], [-6.81, -8.93, 36.98], [-4.49, -6.36, 36.95], [-1.34, -7.65, 36.92], [0.87, -7.16, 36.21], [-6.37, -8.8, 34.59], [-4.26, -8.25, 33.75], [-1.86, -5.79, 34.07], [1.17, -7.08, 33.92], [-5.67, -6.49, 33.04], [-6.73, -0.7, 52.85], [-4.51, -0.25, 52.11], [-1.44, -1.58, 52.11], [-5.75, -10.58, 52.09], [-3.57, -10.14, 51.32], [-4.11, -0.15, 49.83], [0.38, -11.33, 49.17], [-7.73, -0.97, 49.1], [-3.12, -10.04, 48.96], [-2.41, -1.81, 48.3], [0.83, -11.22, 46.8], [-5.93, -10.71, 46.09], [-5.06, -0.38, 46.03], [-1.94, -1.71, 45.98], [-8.7, -1.2, 45.26], [-5.45, -10.61, 43.78], [-3.23, -10.1, 43.07], [-0.12, -11.43, 43.01], [-8.21, -1.1, 42.96], [-6.0, -0.59, 42.24], [-2.75, -10.0, 40.76], [-2.03, -1.72, 40.05], [-6.39, -10.82, 39.99], [-5.51, -0.49, 39.94], [-3.31, 0.02, 39.22], [-1.49, -1.62, 37.77], [-8.27, -1.16, 37.02], [-3.68, -10.22, 36.91], [-0.52, -11.52, 36.9], [1.7, -11.05, 36.18], [-7.68, -1.04, 34.66], [-5.47, -0.49, 33.98], [-0.99, -9.66, 34.04], [-6.8, -10.99, 33.86], [-4.58, -10.43, 33.09], [-5.99, -4.58, 52.85], [-3.77, -4.13, 52.11], [-0.69, -5.46, 52.11], [-7.24, -2.82, 52.09], [-5.06, -2.37, 51.32], [-3.36, -4.04, 49.83], [-1.12, -3.56, 49.17], [-6.98, -4.86, 49.1], [-4.62, -2.27, 48.96], [-1.67, -5.69, 48.3], [-0.67, -3.46, 46.8], [-7.43, -2.94, 46.09], [-4.31, -4.27, 46.03], [-1.19, -5.6, 45.98], [-7.96, -5.09, 45.26], [-6.94, -2.85, 43.78], [-4.73, -2.33, 43.07], [-1.61, -3.66, 43.01], [-7.46, -4.99, 42.96], [-5.26, -4.48, 42.24], [-4.24, -2.24, 40.76], [-1.28, -5.6, 40.05], [-7.88, -3.05, 39.99], [-4.77, -4.38, 39.94], [-2.56, -3.87, 39.22], [-0.8, -5.51, 37.74], [-7.59, -5.04, 37.05], [-5.18, -2.47, 36.95], [-2.05, -3.71, 36.9], [0.17, -3.26, 36.16], [-7.12, -4.92, 34.71], [-4.9, -4.53, 34.1], [-2.4, -1.86, 34.06], [-8.23, -3.12, 33.87], [-5.76, -2.64, 33.15]], "largest_force_eV_per_A": 0.022}, "run_times": ["structure search with the learned potential PET-MAD and D3 (231 atoms): 295 s on 16 vCPUs (Intel Xeon).", "r²SCAN+rVV10 potentials and edges of a bulk crystal in our DFT code, 2 runs (3 to 5 atoms): 4 to 6 s each on 16 vCPUs (AMD EPYC).", "HSE06 band edges of a bulk crystal in our DFT code (3 atoms): 9 s on 16 vCPUs (AMD EPYC).", "HSE06 band edges of a bulk crystal in our DFT code (5 atoms): 37 s on 16 vCPUs (Intel Xeon).", "r²SCAN+rVV10 relaxation of a slab in our DFT code, 3 runs (105 to 231 atoms): 288 to 2,817 s each on 16 vCPUs (Intel Xeon).", "r²SCAN+rVV10 single point of a slab in our DFT code, 3 runs (105 to 231 atoms): 174 to 789 s each on 16 vCPUs (Intel Xeon)."]}